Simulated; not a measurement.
{"formula": "Ba2Mo3As3", "space_group": "P-6m2", "property": "orbital make-up of the electronic states", "method": {"name": "r²SCAN, with Löwdin's projections of the states", "program": "our DFT code", "known_error": "In our tests on 61 crystals, our DFT code and VASP agreed within 0.05 eV on a centre and 1 point on a share nine times in ten, but another choice of orbitals often changes a share by 10 to 60% of itself, and typically moves a centre by 0.1 eV, or by 0.3 for an early metal's d and 0.7 for a metal's p."}, "notes": ["Our DFT code projects the states on free atoms' orbitals, made orthogonal by Löwdin's method, and our own script averages over energy, so counts and shares are approximate.", "A shell's centre is the mean energy of the middle 80% of its filled states, over all its element's atoms, and its marks are the means around their 10% and 90% points. Its count includes its share of the bonds, so a formally empty shell has one too.", "Energies are from the Fermi level, and states are counted down to −17 eV. A shell may have gaps between its marks, so its centre is a mean and needn't be a level. Weight in a distant band can pull a mark far out, and the centre too.", "Densities of states are of both spins, and are converged to about 5%, except beside narrow peaks and in dips. Those at the Fermi level are averaged over about 0.1 eV, so beside a steep edge they take in its tail.", "The rest of the states lies in shells that aren't named, such as most elements' outer s, or in no orbital, as between the atoms. Most metals' empty p shells aren't projected on, so their neighbours' counts and shares take in part of that weight.", "The empty d shell of Ba is projected on for the shares, and not for the counts.", "The d shell of Ba is wide enough to take in part of the neighbours' states, so its weight at the Fermi level can be too high.", "These states are calculated without spin–orbit coupling, which would split Ba 5p."], "values": {"filled_shells": {"Ba 5p": {"electrons_per_atom": 6.0, "centre_eV": -14.3, "lower_mark_eV": -14.8, "upper_mark_eV": -13.4}, "Mo 4d": {"electrons_per_atom": 5.2, "centre_eV": -2.7, "lower_mark_eV": -5.3, "upper_mark_eV": -1.0}, "As 4s": {"electrons_per_atom": 1.7, "centre_eV": -11.01, "lower_mark_eV": -12.1, "upper_mark_eV": -8.2}, "As 4p": {"electrons_per_atom": 4.3, "centre_eV": -2.97, "lower_mark_eV": -4.8, "upper_mark_eV": -1.2}}, "states_at_the_fermi_level_per_eV_per_atom": 0.12, "mean_states_per_eV_per_atom_in_ranges_from_the_fermi_level": {"−1.5 to 0 eV": 0.54, "−0.3 to 0 eV": 0.11, "0 to 0.3 eV": 0.19, "0 to 1.5 eV": 0.59}, "shares_at_the_fermi_level_percent": {"Mo 4d": 64, "Ba 5d": 22, "As 4p": 10, "the rest": 4}, "states_at_the_fermi_level_per_eV_per_atom_of_its_element": {"Ba 5d": 0.1, "Mo 4d": 0.2, "As 4s": 0.001, "As 4p": 0.032}}, "structure": {"cell": {"a": 9.979, "c": 4.508}, "sites": [["Ba", "1a", 0, 0, 0], ["Ba", "3k", 0.2051, 0.7949, 0.5], ["Mo", "3j", 0.7571, 0.2429, 0], ["Mo", "3k", 0.5783, 0.4217, 0.5], ["As", "3j", 0.4877, 0.5123, 0], ["As", "3k", 0.8476, 0.1524, 0.5]], "relaxed_in": "r²SCAN", "starting_structure": "a guess, made by putting other elements into another crystal's structure, and relaxing or resizing it with learned potentials"}, "ground_state": {"method": "r²SCAN", "program": "our DFT code", "energy_above_hull_meV_per_atom": 0, "magnetic_order": "none"}, "notes_on_the_results": {"notes": ["Within 1.5 eV of the Fermi level the density of states, per eV and atom and averaged over about 0.1 eV, is highest (1.23) at the upper end of that range. Within 1.5 eV of the Fermi level it is lowest (0.066) at −0.35 eV."]}, "run_times": {"this_property": ["Our DFT code, r²SCAN single point with density of states, 2 runs (16 atoms, 128 k-points, 960-point k-mesh for the density of states): 54 to 63 s each on 16 vCPUs.", "Of these, the runs added for the analysis of the shells (methods run: r²SCAN) used 14 vCPU-minutes.", "Of these, the runs added for the analysis of the Fermi level (methods run: r²SCAN) used 17 vCPU-minutes.", "A calculation may also rest on runs that weren't added for it."]}}